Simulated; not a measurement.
{"series": "Thermal ALD on RuAl(100) from Ru(EtCp)2", "what_changes": "the co-reactant", "about": "These values are gathered from the members' own records, and the series may have further members that aren't given here. A pair of members is compared in the methods that have both. The methods disagree on it if two put it in opposite orders, each by more than any stated margin, and it's otherwise too close to tell if one is within that margin. Signs are counted likewise. A percentage is null where the mean size is within the margin. Agreement between methods doesn't show that they're right.", "quantities": [{"quantity": "the width of the film's window of self-limited growth up to 400 °C, in K (25 for each temperature in it)", "methods_and_checks": ["Our own mean-field simulations of thermal ALD on one face of the film, every 25 °C from 50 to 650 °C, with rate constants from plane-wave DFT: rev-vdW-DF2's structures and vibrations, and each functional's single points. Doses are 10 Pa of the precursor for 2 s and 100 Pa of each co-reactant for 10 s. optB88-vdW is close kin to rev-vdW-DF2, and RPBE has no dispersion, which can give a molecule a false barrier to landing. The model has only the film's own surface and buries free carbon only where a quantity says so, so it can miss the decomposition that ends a real window. It assumes that by-products never return, so that an uphill cycle can run, that a dose of Si or B limits itself, and that just one layer of a compound film can react in a cycle, and mixes freely. It also assumes that H and a co-reactant's own species don't crowd the precursor's, though in DFT's layers they do. Many windows rest on that, so a note gives rev-vdW-DF2's value with shared crowding where it differs. Each cycle has its own list of steps, whose choice can change a carbon-bearing precursor's growth hundreds of times, and decide whether there is any. A full layer can jam, since a step's products need their whole size in it, which can give a false lack of growth. Growth can be very sensitive to those sizes: making one residue 7% smaller cut one cycle's a hundredfold, and giving fragments that differ only in H their own sizes, in place of one, moved some onsets by over 200 K, in several functionals alike. Growth counts as the film's where it's near its composition, the precursor doesn't go on depositing with its residues, and no one foreign solid stays favoured, with over one atom a nm² of its foreign elements on the face, through all the doses (in unlimited growth, the precursor's) of the last cycle, or of most of the last ones where they swing. One usually is after some dose, so a real film may be impure. Growth doesn't count as self-limited where a longer dose of the precursor, or of a co-reactant with Al or Zn, was found to raise the deposit steeply, to several layers. All four functionals put every checked deposition from a halide, a carbonyl or RuO4 too far uphill, by about half of its enthalpy's mean size, so a lack of growth, or etching, may be false even where they agree. This model missed our pass mark against published processes (70% of each outcome right, and temperatures within 50 K, better than guessing their median and 75% in order). So did an earlier version, whose cases guided its changes. It ran at its own doses, on flat faces, and is fitted to no case, but wasn't built blind to any. Growth counted, self-limited or not, at any temperature that the paper tried, unless one foreign solid stayed favoured. The figures are rev-vdW-DF2's. Its new cases are too few for a pass. Of 6 processes that grew the metal, it grew it in 3, but all of those are just old cases with one more dose. In 6 that grew an oxide or a nitride, it grew no metal, but nothing else either. For 7 precursors, its temperatures of decomposition were a mean 219 K from the published ones (42% of the absolute temperature; +162 K with its sign), or 120 K (23%; +40 K) if their carbon can become graphite, against 85 K for guessing their median. Many of the published ones are only upper bounds, and one is disputed. On the old cases, which are no test of the changes, it grew the metal in 19 of the 24 that did (RPBE in 4, and rev-vdW-DF2 in 2 if every adsorbate crowds every other), and wrongly in 3 of the 11 that didn't. It was off by 78 K (16%; +58 K) in 18 lowest reported temperatures of growth, against 47 K for guessing, and by 267 K (50%; +255 K) in 8 of decomposition, or 126 K (24%; +37 K) with graphite, against 86 K. Temperatures outside 50 to 650 °C count as those ends, and without graphite 9 of the 15 precursors didn't decompose below 650 °C. Most of the processes that grew the metal burn the ligands of Ru, Rh or Ir, and none confirms the model's growth from a chloride, or of a silicide or an aluminide. The model also missed our pass mark on published processes for Co, Cu, Ni, Pt, W and four nitrides, with no silicide or aluminide among them. They were listed beforehand, but the model was then changed after runs on closely related cycles, and a few weren't calculated. In rev-vdW-DF2 it grew the metal in 13 of 15 that did (7 if every adsorbate crowds every other, and 4 in RPBE), though two of those were only a Cu precursor's own decomposition. The count stayed at 13 until more of nitrogen's steps were added, which made it 14, but that came after these results had been seen, so the gain is no test. It grew the metal in just 2 of 12 more that had been set aside as poorer tests. It grew a conducting nitride in 2 of 10 that did, and only from 450 °C. Of 28 that gave an oxide, another nitride or nothing, it wrongly grew the conductor in 11 (4 with that crowding), and nothing in 14. With O₂ or O₃ as the only co-reactant, all 12 processes of Co, Cu, Ni and W really gave oxides, but it gave the metal in 7. It was off by a mean 122 K (23% of the absolute temperature; +89 K with its sign) in 11 lowest reported temperatures of growth, most of all on the nitrides, against 79 K for guessing their median. In 11 temperatures of decomposition, many only bounds and none on Cu or Ni, it was off by 264 K (51%; +264 K), or 135 K (26%; +84 K) with graphite, against 66 K. Those figures count as 650 °C the 2 that didn't grow below that, and the 7 that didn't decompose (1 with graphite)."], "members": [{"member": "Al(C2H5)3", "note": "Its outcome depends on steps whose tops weren't found. The precursor's carbon has no sink in the model's main runs, so any that stays shuts the face, and limits the growth by assumption. A lack of deposition by the precursor alone, or a window's upper end, is therefore no sign that it's stable. In the other limit, if its carbon can also become graphite with no barrier, which may be too easy, the precursor alone still stops up to 650 °C in rev-vdW-DF2. Other residues, or fragments that don't reach bare C, can still shut the face, so that is no sign of stability either.", "rev-vdW-DF2": 0.0, "r²SCAN+rVV10": 0.0, "optB88-vdW": 0.0, "RPBE": 0.0}, {"member": "Al(CH3)2Cl and then H2", "note": "Its outcome depends on steps whose tops weren't found. The precursor's carbon has no sink in the model's main runs, so any that stays shuts the face, and limits the growth by assumption. A lack of deposition by the precursor alone, or a window's upper end, is therefore no sign that it's stable. In the other limit, if its carbon can also become graphite with no barrier, which may be too easy, the precursor alone still stops up to 650 °C in rev-vdW-DF2. Other residues, or fragments that don't reach bare C, can still shut the face, so that is no sign of stability either.", "rev-vdW-DF2": 0.0, "r²SCAN+rVV10": 0.0, "optB88-vdW": 0.0, "RPBE": 0.0}, {"member": "Al(CH3)3", "note": "Its outcome depends on steps whose tops weren't found. The precursor's carbon has no sink in the model's main runs, so any that stays shuts the face, and limits the growth by assumption. A lack of deposition by the precursor alone, or a window's upper end, is therefore no sign that it's stable. In the other limit, if its carbon can also become graphite with no barrier, which may be too easy, the precursor alone still stops up to 650 °C in rev-vdW-DF2. Other residues, or fragments that don't reach bare C, can still shut the face, so that is no sign of stability either.", "rev-vdW-DF2": 0.0, "r²SCAN+rVV10": 0.0, "optB88-vdW": 0.0, "RPBE": 0.0}, {"member": "Al(CH3)3 and then H2", "note": "Its outcome depends on steps whose tops weren't found. The precursor's carbon has no sink in the model's main runs, so any that stays shuts the face, and limits the growth by assumption. A lack of deposition by the precursor alone, or a window's upper end, is therefore no sign that it's stable. In the other limit, if its carbon can also become graphite with no barrier, which may be too easy, the precursor alone still stops up to 650 °C in rev-vdW-DF2. Other residues, or fragments that don't reach bare C, can still shut the face, so that is no sign of stability either.", "rev-vdW-DF2": 0.0, "r²SCAN+rVV10": 0.0, "optB88-vdW": 0.0, "RPBE": 0.0}, {"member": "Al(CH3CH(CH2)CH3)3", "note": "Its outcome depends on steps whose tops weren't found. The precursor's carbon has no sink in the model's main runs, so any that stays shuts the face, and limits the growth by assumption. A lack of deposition by the precursor alone, or a window's upper end, is therefore no sign that it's stable. In the other limit, if its carbon can also become graphite with no barrier, which may be too easy, the precursor alone still stops up to 650 °C in rev-vdW-DF2. Other residues, or fragments that don't reach bare C, can still shut the face, so that is no sign of stability either.", "rev-vdW-DF2": 0.0, "r²SCAN+rVV10": 0.0, "optB88-vdW": 0.0, "RPBE": 0.0}, {"member": "Al(N(CH3)2)3 and then H2", "note": "Its outcome depends on steps whose tops weren't found. The precursor's carbon has no sink in the model's main runs, so any that stays shuts the face, and limits the growth by assumption. A lack of deposition by the precursor alone, or a window's upper end, is therefore no sign that it's stable. In the other limit, if its carbon can also become graphite with no barrier, which may be too easy, the precursor alone still stops up to 650 °C in rev-vdW-DF2. Other residues, or fragments that don't reach bare C, can still shut the face, so that is no sign of stability either.", "rev-vdW-DF2": 0.0, "r²SCAN+rVV10": 0.0, "optB88-vdW": 0.0, "RPBE": 0.0}, {"member": "AlCl3 and then H2", "note": "Its outcome depends on steps whose tops weren't found. The precursor's carbon has no sink in the model's main runs, so any that stays shuts the face, and limits the growth by assumption. A lack of deposition by the precursor alone, or a window's upper end, is therefore no sign that it's stable. In the other limit, if its carbon can also become graphite with no barrier, which may be too easy, the precursor alone still stops up to 650 °C in rev-vdW-DF2. Other residues, or fragments that don't reach bare C, can still shut the face, so that is no sign of stability either.", "rev-vdW-DF2": 0.0, "r²SCAN+rVV10": 0.0, "optB88-vdW": 0.0, "RPBE": 0.0}, {"member": "AlH(CH3)2", "note": "Its outcome depends on steps whose tops weren't found. The precursor's carbon has no sink in the model's main runs, so any that stays shuts the face, and limits the growth by assumption. A lack of deposition by the precursor alone, or a window's upper end, is therefore no sign that it's stable. In the other limit, if its carbon can also become graphite with no barrier, which may be too easy, the precursor alone still stops up to 650 °C in rev-vdW-DF2. Other residues, or fragments that don't reach bare C, can still shut the face, so that is no sign of stability either.", "rev-vdW-DF2": 0.0, "r²SCAN+rVV10": 0.0, "optB88-vdW": 0.0, "RPBE": 0.0}, {"member": "AlH3(N(CH3)3)", "note": "Its outcome depends on steps whose tops weren't found. The precursor's carbon has no sink in the model's main runs, so any that stays shuts the face, and limits the growth by assumption. A lack of deposition by the precursor alone, or a window's upper end, is therefore no sign that it's stable. In the other limit, if its carbon can also become graphite with no barrier, which may be too easy, the precursor alone still stops up to 650 °C in rev-vdW-DF2. Other residues, or fragments that don't reach bare C, can still shut the face, so that is no sign of stability either.", "rev-vdW-DF2": 0.0, "r²SCAN+rVV10": 0.0, "optB88-vdW": 0.0, "RPBE": 0.0}], "agreement": {"margin": 25.0, "all methods but RPBE": {"on_each_member's_sign": {"agree": 0, "disagree": 0, "too_close_to_tell": 9}, "on_each_pair's_order": {"agree": 0, "disagree": 0, "too_close_to_tell": 36}}, "all methods": {"on_each_member's_sign": {"agree": 0, "disagree": 0, "too_close_to_tell": 9}, "on_each_pair's_order": {"agree": 0, "disagree": 0, "too_close_to_tell": 36}}, "r²SCAN+rVV10 against rev-vdW-DF2": {"on_each_member's_sign": {"agree": 0, "disagree": 0, "too_close_to_tell": 9}, "on_each_pair's_order": {"agree": 0, "disagree": 0, "too_close_to_tell": 36}, "mean_difference": 0.0, "mean_absolute_difference_as_percent_of_the_mean_size": null, "mean_absolute_difference_in_changes_between_members_as_percent_of_their_mean_size": null}, "optB88-vdW against rev-vdW-DF2": {"on_each_member's_sign": {"agree": 0, "disagree": 0, "too_close_to_tell": 9}, "on_each_pair's_order": {"agree": 0, "disagree": 0, "too_close_to_tell": 36}, "mean_difference": 0.0, "mean_absolute_difference_as_percent_of_the_mean_size": null, "mean_absolute_difference_in_changes_between_members_as_percent_of_their_mean_size": null}, "RPBE against rev-vdW-DF2": {"on_each_member's_sign": {"agree": 0, "disagree": 0, "too_close_to_tell": 9}, "on_each_pair's_order": {"agree": 0, "disagree": 0, "too_close_to_tell": 36}, "mean_difference": 0.0, "mean_absolute_difference_as_percent_of_the_mean_size": null, "mean_absolute_difference_in_changes_between_members_as_percent_of_their_mean_size": null}}}]}